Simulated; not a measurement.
{"material": "Fd-3m HfMo₂(100) on I-42m Cu₂HgGeS₄(001)", "family": "metals on semiconductors and insulators", "design": {"substrate": "Cu2HgGeS4", "film": "HfMo2", "fit": 1}, "method": "One abrupt interface between two stoichiometric slabs in vacuum, at 0 K, with the film strained to the substrate. Indices are on the axes of each space group's standard setting. Each crystal was relaxed beforehand in r²SCAN+rVV10 in VASP. The learned potential PET-MAD ranked its faces and endings, and with D3 chose the arrangement, and but for magnetic metals and some other magnets set the film's thinning and inner displacements and each slab's far face, which DFT holds as they are. r²SCAN+rVV10 in our DFT code (PAW, 480 eV, dipole correction) relaxed up to 6 Å on each side of the interface, and the same atoms of each slab alone, for up to three pairs of endings. The values are those of the pair with the highest work of separation less the cost of its two cuts, which is the potential's less what the bare slabs gain in DFT. Band edges are those of the unstrained bulk crystals in HSE06, plus any spin–orbit shift from r²SCAN in VASP, lined up by the atoms' potentials in each slab's middle, and followed to the interface along any field there.", "check_against_measurements": {"summary": "The barriers were compared with published measurements on 249 pairs, whatever face was measured and with a pair's two barriers related by its measured gap, and were 0.45 eV off for electrons and 0.53 for holes (root mean square), with the largest misses on wide gaps. Their differences between two substrates under one metal beat predicting none, though for electrons only narrowly without the gaps of over 5 eV, but those between two metals on one substrate didn't: they were 0.44 eV off against 0.38, though 70% of those measured at 0.2 eV or more had the right sign. The works were compared with those of 62 pairs, mostly from liquid drops on ceramics or glass and then raised by 28% (the median by which the solid metals' calculated surface energies exceed their liquids' measured surface tensions), and were 0.76 J/m² too high on average, most of all on nitrides, SiC and diamond, and their differences were worse than predicting none (1.04 against 0.54 J/m²). The dipole is unchecked. Where two metals' barriers were calculated to differ by 0.65 eV or more, the measured difference was typically a third of that, so a ranking of metals is the calculation's, and may not hold in real contacts. The 25 electron barriers that were calculated at 0.6 eV or less, with 1.5 eV or more for holes, were 0.5 eV too low on average. About a fifth of the library was added after this comparison: most of its magnets, ordered alloys and semimetals, every crystal of over 24 atoms, and those with Pr, Nd or a noble gas. Eleven electron barriers with those metals, seven of them Cr's, were then 0.77 eV off, or 0.43 without Cr on BN, which was 2.2 eV too low. Three more were stopped unfinished.", "properties": {"electron barrier": {"bar": "missed, with an error in a change of substrate of 0.63 eV, against a bar of 0.40 and 1.31 for predicting no change", "least_change_taken_as_resolved": "0.65 eV"}, "hole barrier": {"bar": "missed, with an error in a change of substrate of 0.80 eV, against a bar of 0.40 and 1.71 for predicting no change", "least_change_taken_as_resolved": "0.8 eV"}}, "failed": {"a barrier's change between two metals on one substrate": "an error of 0.44 eV, against a bar of 0.40 and 0.38 for predicting no change", "work of separation": "an error in a change of 1.04 J/m², against a bar of 0.45 and 0.54 for predicting no change"}}, "warnings": ["Spin–orbit coupling may close or invert Cu₂HgGeS₄'s gap, which these edges don't allow for, so they may be out by a few tenths of an eV.", "Nothing tests how far the two crystals would react in time, or whether this interface could be grown. Other faces, endings or oxygen contents can give very different values."], "caution": "Some of these results are doubtful; see the notes after them.", "substrate": {"formula": "Cu2HgGeS4", "space_group": "I-42m", "lattice_lengths_A": [5.491, 5.491, 10.44], "face": "(001)", "cells_in_the_ending": 1, "outer_planes_before_relaxing": "Cu, S₂ at 1.2 Å, HgGe at 2.6 Å (the cut goes through a plane of Cu₂, and leaves it partly filled, with Cu)", "on_the_relaxed_bare_face": "each element's outermost atom lies at a depth of 0.0 Å for Cu, 0.1 Å for S, 1.5 Å for Hg and 1.6 Å for Ge", "hse06_gap_eV": 1.08, "r2scan_rvv10_gap_without_spin_orbit_coupling_eV": 0.31, "spin_orbit_coupling_included": true, "bare_ionisation_energy_eV": 5.49, "bare_electron_affinity_eV": 4.41}, "film": {"formula": "HfMo2", "space_group": "Fd-3m", "lattice_lengths_A": [7.535, 7.535, 7.535], "face": "(100)", "cells_in_the_ending": 1, "outer_planes_before_relaxing": "Hf, Mo₂ at 0.9 Å, Hf at 1.9 Å, Mo₂ at 2.8 Å", "on_the_relaxed_bare_face": "each element's outermost atom lies at a depth of 0.0 Å for Hf and 0.8 Å for Mo", "note": "The lattice lengths are the unstrained crystal's, and the bare levels the strained film's.", "bare_work_function_eV": 3.64}, "fit": "1 cell of HfMo₂(100) on 1 of Cu₂HgGeS₄(001), with [01-1] along [100], in 30.2 Å² and 61 atoms; the film is strained by +3.1% and +3.1% in the plane and −3.1% along its normal", "values": {"electron_barrier_eV": 0.59, "hole_barrier_eV": 0.5, "work_of_separation_J_per_m2": 3.91, "shortest_distance_across_A": 2.39, "interface_dipole_eV": -1.36}, "standard_errors": {"electron_barrier_eV": 0.2, "hole_barrier_eV": 0.2, "interface_dipole_eV": 0.2}, "definitions": {"electron_barrier_eV": "The substrate's conduction edge less the Fermi level.", "hole_barrier_eV": "The Fermi level less the substrate's valence edge.", "work_of_separation_J_per_m2": "The energy to part the interface into two relaxed slabs, with the film still strained.", "shortest_distance_across_A": "The shortest distance between an atom of the substrate and one of the film.", "interface_dipole_eV": "How far joining raises the film's levels against the substrate's, from where a common vacuum level puts them.", "standard_errors": "Rough allowances for tied endings, a field in a slab, charge in r²SCAN's bands or a semimetal's gap on the k-mesh. They aren't statistical, and leave out the method's own error."}, "search": ["the learned potential PET-MAD, with D3's dispersion, relaxed 48 placings of 3 pairs of endings, and has a work of separation of 4.01 J/m² for this one", "Cu₂HgGeS₄ ends, before relaxing and in one cell of its face, in Cu, S₂ at 1.2 Å, HgGe at 2.6 Å (the cut goes through a plane of Cu₂, and leaves it partly filled, with Cu)", "HfMo₂ ends, before relaxing and in one cell of its face, in Hf, Mo₂ at 0.9 Å, Hf at 1.9 Å, Mo₂ at 2.8 Å"], "other_endings": ["in the same DFT with HfMo₂ ending in Mo, Hf at 0.9 Å, Mo₂ at 1.9 Å, Hf at 2.8 Å (the cut goes through a plane of Mo₂, and leaves it partly filled, with Mo), which ranks 0.62 J/m² behind: electron barrier 0.60 eV, hole barrier 0.48 eV, dipole −1.47 eV and work of separation 3.57 J/m², with a bare work function of 3.54 eV for HfMo₂ and Mo–S nearest across (its joined cell's furthest atom, of S, moved 2.00 Å; less sure, for charge in r²SCAN's own bands, a rearranged joined cell and the start of a reaction or of mixing)", "in the same DFT with HfMo₂ ending in Mo₂, Hf at 0.9 Å, Mo₂ at 1.9 Å, Hf at 2.8 Å, which ranks 0.83 J/m² behind: electron barrier 0.48 eV, hole barrier 0.60 eV, dipole −1.10 eV and work of separation 3.08 J/m², with a bare work function of 3.79 eV for HfMo₂ and Mo–S nearest across (its joined cell's furthest atom, of Cu, moved 3.00 Å; less sure, for charge in r²SCAN's own bands, a rearranged joined cell and the start of a reaction or of mixing)"], "bonding": "shortest distance across 2.39 Å (Mo–S, the film's atom first); contacts within 1.17 times their covalent radii and 0.7 Å of both atoms' shortest: Mo–S 13.3 per nm² at 2.39–2.60 Å, Hf–S 9.9 per nm² at 2.60–2.73 Å, Mo–Cu 6.6 per nm² at 2.65–2.77 Å, Hf–Cu 9.9 per nm² at 2.80–3.09 Å, Hf–Ge 3.3 per nm² at 2.90 Å", "structure": {"cell_A": [[5.491, 0.0, 0.0], [0.0, 5.491, 0.0], [0.0, 0.0, 50.4]], "symbols": "Cu S S Hg Ge S S Cu Cu S S Hg Ge S S Cu Cu S S Hg Ge S S Cu Cu S S Hg Ge S S Cu Cu S S Hg Ge S S Cu Mo Mo Hf Mo Mo Hf Mo Mo Hf Mo Mo Hf Mo Mo Hf Mo Mo Hf Mo Mo Hf", "substrate_atoms": 40, "positions_from_the_learned_potential_A": [[0.0, 2.76, 6.75], [3.84, 1.44, 6.88], [1.67, 4.07, 6.88], [5.49, 5.49, 8.22], [2.75, 2.75, 8.35], [1.49, 1.5, 9.74], [4.0, 3.99, 9.74], [2.75, 5.49, 10.91], [0.0, 2.74, 10.93], [1.24, 4.26, 12.12], [4.26, 1.24, 12.12], [2.75, 2.75, 13.53], [0.0, 0.0, 13.53], [4.26, 4.26, 14.95], [1.24, 1.24, 14.95], [0.0, 2.75, 16.14], [2.75, 0.0, 16.14], [3.98, 1.51, 17.34], [1.51, 3.98, 17.34], [0.0, 0.0, 18.75], [2.75, 2.75, 18.75], [1.51, 1.51, 20.17], [3.98, 3.98, 20.17], [2.75, 0.0, 21.36], [0.0, 2.75, 21.36], [1.24, 4.26, 22.56], [4.26, 1.24, 22.56], [2.75, 2.75, 23.97], [0.0, 0.0, 23.97], [4.26, 4.26, 25.39], [1.24, 1.24, 25.39], [0.03, 2.73, 26.61], [2.76, 0.05, 26.6], [4.0, 1.52, 27.81], [1.52, 4.02, 27.73], [4.74, 4.79, 28.95], [2.78, 2.86, 29.25], [4.73, 1.6, 31.57], [1.87, 5.21, 31.04], [4.52, 3.83, 31.27], [0.29, 2.75, 43.65], [3.5, 2.75, 43.64], [4.64, 0.01, 42.8], [1.89, 4.12, 41.99], [1.89, 1.36, 41.99], [4.64, 2.75, 41.01], [3.26, 0.0, 40.17], [0.52, 0.0, 40.17], [1.89, 2.75, 39.25], [4.64, 1.37, 38.33], [4.64, 4.12, 38.33], [1.89, 0.0, 37.42], [0.53, 2.74, 36.5], [3.26, 2.75, 36.51], [4.64, 0.01, 35.64], [1.9, 4.08, 34.68], [1.9, 1.36, 34.7], [4.63, 2.77, 33.84], [3.31, 5.46, 32.92], [0.47, 5.42, 32.94], [1.88, 2.65, 31.96]], "relaxed_positions_A": [[0.0, 2.76, 6.75], [3.84, 1.44, 6.88], [1.67, 4.07, 6.88], [5.49, 5.49, 8.22], [2.75, 2.75, 8.35], [1.49, 1.5, 9.74], [4.0, 3.99, 9.74], [2.75, 5.49, 10.91], [0.0, 2.74, 10.93], [1.24, 4.26, 12.12], [4.26, 1.24, 12.12], [2.75, 2.75, 13.53], [0.0, 0.0, 13.53], [4.26, 4.26, 14.95], [1.24, 1.24, 14.95], [0.0, 2.75, 16.14], [2.75, 0.0, 16.14], [3.98, 1.51, 17.34], [1.51, 3.98, 17.34], [0.0, 0.0, 18.75], [2.75, 2.75, 18.75], [1.51, 1.51, 20.17], [3.98, 3.98, 20.17], [2.75, 0.0, 21.36], [0.0, 2.75, 21.36], [1.24, 4.26, 22.56], [4.26, 1.24, 22.56], [2.75, 2.75, 23.97], [0.0, 0.0, 23.97], [4.26, 4.26, 25.39], [1.24, 1.24, 25.39], [0.02, 2.73, 26.62], [2.76, 0.06, 26.58], [4.01, 1.5, 27.82], [1.56, 4.0, 27.73], [4.79, 4.77, 28.96], [2.82, 2.86, 29.26], [4.82, 1.6, 31.6], [1.88, 5.19, 31.02], [4.46, 3.77, 31.27], [0.28, 2.78, 43.69], [3.5, 2.78, 43.69], [4.63, 0.03, 42.85], [1.88, 4.15, 42.04], [1.89, 1.39, 42.04], [4.63, 2.77, 41.05], [3.26, 0.03, 40.22], [0.51, 0.03, 40.22], [1.88, 2.77, 39.29], [4.63, 1.4, 38.38], [4.63, 4.14, 38.38], [1.88, 0.03, 37.47], [0.51, 2.76, 36.56], [3.24, 2.77, 36.57], [4.62, 0.03, 35.65], [1.87, 4.11, 34.72], [1.88, 1.36, 34.72], [4.58, 2.79, 33.89], [3.29, 5.47, 32.94], [0.45, 5.41, 32.95], [1.79, 2.73, 31.97]], "largest_force_eV_per_A": 0.046}, "notes_on_the_results": {"known_limit": "Against measurements of liquid metals on crystals with a gap, this method's works of separation did worse than predicting no change. They are those of ideal, clean faces, and can be many times the measured ones, above all on diamond, SiC and nitrides. Our DFT code often warns that a k-mesh, which is shifted off Γ, lacks the crystal's symmetry. For 107 bulk crystals with that warning, the HSE06 gaps were within 0.1 eV of VASP's. Its effect on the slabs is untested. ", "warnings": ["Cu₂HgGeS₄'s bare levels, and so the dipole, are those of its partly filled plane, and may be far from a real surface's. So may the line-up, where the crystals hardly bond.", "The Fermi level has reached r²SCAN's own valence band, whose carriers hold it back, so the barriers are less sure. The edges are read just behind the relaxed atoms.", "The joined cell has rearranged, moving an atom of S in Cu₂HgGeS₄ by 2.5 Å, and another search could end elsewhere.", "The crystals have begun to react or mix, and the values include that. These atoms have lost at least half of their shortest bonds to their own crystal, and are bonded to the other: 1 Ge of Cu₂HgGeS₄ (from S to Hf), 1 S of Cu₂HgGeS₄ (from Hg to Mo) and 1 S of Cu₂HgGeS₄ (from Cu to Mo)."]}, "run_times": ["structure search with the learned potential PET-MAD and D3 (61 atoms): 285 s on 16 vCPUs (AMD EPYC).", "r²SCAN+rVV10 potentials and edges of a bulk crystal in our DFT code (8 atoms): 6 s on 16 vCPUs (AMD EPYC).", "HSE06 band edges of a bulk crystal in our DFT code (8 atoms): 14 s on 16 vCPUs (AMD EPYC).", "r²SCAN+rVV10 relaxation of a slab in our DFT code, 7 runs (21 to 61 atoms): 45 to 378 s each on 16 vCPUs (AMD EPYC).", "r²SCAN+rVV10 single point of a slab in our DFT code, 7 runs (21 to 61 atoms): 32 to 209 s each on 16 vCPUs (AMD EPYC)."]}